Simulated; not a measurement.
{"series": "Clusters of 3 atoms on bare rutile TiO₂(110)", "what_changes": "the metal", "about": "These values are gathered from the members' own records, and the series may have further members that aren't given here. A pair of members is compared in the methods that have both. The methods disagree on it if two put it in opposite orders, each by more than any stated margin, and it's otherwise too close to tell if one is within that margin. Signs are counted likewise. A percentage is null where the mean size is within the margin. Agreement between methods doesn't show that they're right.", "quantities": [{"quantity": "heaped less flat, for the whole cluster (positive if flat is lower), in eV", "methods_and_checks": ["Slab DFT in our DFT code, on the lowest flat and heaped clusters that a search with learned potentials and DFT found. Each semilocal method relaxed those, and any hybrid's or VASP's values are single points. A positive binding is a gain. One that breaks or much stretches a bond of the slab counts as reacted, and is used only where no other was found, or where most clusters react. A cluster is heaped if an atom sits on top of others, or stands over 1.2 Å above one and clearly further from the slab, so an upright one counts. Any other is called flat, and can be tilted, puckered or even three-dimensional. Either may be a saddle. This method missed our own marks against measurements. In r²SCAN+rVV10, dimers' binding on metals had a median error of 47% (0.09 eV; always guessing the measured median gives 34%), too strong in 6 of 14, with the right sign in 10 of 11 changes over 0.1 eV. Lone atoms' binding, nearly all on metals, had a median error of 26% (0.53 eV; always guessing the measured median gives 15%), too strong in 21 of 26, with the right sign in 48 of 62 changes over 0.1 eV. Whether the flat cluster of six is the lower gave the observed wetting in 50 of 59 pairs, and wrongly said 'wets' in 9 and 'does not wet' in 0, while guessing that metals alone are wetted gets 50. No nitride, silica or passivated face was among these. The search can miss a form's lowest cluster, and the slab, its mesh or a sheet's cell can be too small. A search of twice the effort from another seed, on 25 random pairs whose surface mostly stays intact, ended over 0.1 eV lower for 8 of 129 structures and as much higher for 1 (by at most 1.2 eV, or 11% of that one's binding against free atoms). It found 6 forms that the first hadn't, and missed 3. With a denser mesh (and a metal one layer thicker) or a wider sheet, the binding per atom of 12 clusters of four against free atoms moved by at most 0.09 eV (2%). Heaped less flat moved by at most 0.11 eV (10% of its mean size), but for one case whose new search missed the lowest heap, by 2.0 eV."], "members": [{"member": "Ag", "note": "Its own record lists doubts.", "r²SCAN+rVV10": -0.05, "PBEsol": -0.23, "rev-vdW-DF2": -0.18}, {"member": "Au", "r²SCAN+rVV10": -0.11, "PBEsol": -0.37, "rev-vdW-DF2": -0.28}, {"member": "Bi", "r²SCAN+rVV10": 1.18, "PBEsol": 1.09, "rev-vdW-DF2": 1.08}, {"member": "Cu", "note": "Its own record lists doubts.", "r²SCAN+rVV10": -0.03, "PBEsol": -0.08, "rev-vdW-DF2": -0.1}, {"member": "Fe", "note": "Its own record lists doubts.", "r²SCAN+rVV10": 0.77, "PBEsol": 0.62, "rev-vdW-DF2": 0.43}, {"member": "In", "note": "Its own record lists doubts.", "r²SCAN+rVV10": 0.62, "PBEsol": 0.47}, {"member": "Ir", "r²SCAN+rVV10": -0.03, "PBEsol": 0.19, "rev-vdW-DF2": -0.02}, {"member": "Mg", "note": "Its own record lists doubts.", "r²SCAN+rVV10": 1.03, "PBEsol": 0.91, "rev-vdW-DF2": 0.78}, {"member": "Mo", "note": "Its own record lists doubts.", "r²SCAN+rVV10": 0.07, "PBEsol": -0.01, "rev-vdW-DF2": -0.19}, {"member": "Nb", "note": "A reacted structure lies 1.1 eV lower in r²SCAN+rVV10. Its own record lists doubts.", "r²SCAN+rVV10": 1.48, "PBEsol": 1.23, "rev-vdW-DF2": 0.96}, {"member": "Ni", "note": "Its own record lists doubts.", "r²SCAN+rVV10": 0.21, "PBEsol": 0.01, "rev-vdW-DF2": -0.12}, {"member": "Pd", "note": "Its own record lists doubts.", "r²SCAN+rVV10": 0.6, "PBEsol": 0.25, "rev-vdW-DF2": 0.31}, {"member": "Pt", "note": "Its own record lists doubts.", "r²SCAN+rVV10": -0.07, "PBEsol": -0.13, "rev-vdW-DF2": -0.13}, {"member": "Re", "note": "Its flat form's atoms differ in height by 1.1 Å, so that form isn't a level layer. Its own record lists doubts.", "r²SCAN+rVV10": -0.43, "PBEsol": -0.44, "rev-vdW-DF2": -0.47}, {"member": "Rh", "r²SCAN+rVV10": 0.61, "PBEsol": 0.37, "rev-vdW-DF2": 0.46}, {"member": "Ru", "note": "Its own record lists doubts.", "r²SCAN+rVV10": 0.38, "PBEsol": 0.6, "rev-vdW-DF2": 0.57}, {"member": "Sb", "note": "Its own record lists doubts.", "r²SCAN+rVV10": 1.12, "PBEsol": 1.03, "rev-vdW-DF2": 1.0}, {"member": "Ta", "note": "A reacted structure lies 1.7 eV lower in r²SCAN+rVV10. Its own record lists doubts.", "r²SCAN+rVV10": 1.48, "PBEsol": 1.31}, {"member": "Ti", "note": "A reacted structure lies 1.5 eV lower in r²SCAN+rVV10. Its own record lists doubts."}, {"member": "W", "note": "A reacted structure lies 0.6 eV lower in r²SCAN+rVV10. Its own record lists doubts.", "r²SCAN+rVV10": 0.1, "PBEsol": -0.01, "rev-vdW-DF2": -0.08}, {"member": "Zn", "note": "Its flat form's atoms differ in height by 0.8 Å, so that form isn't a level layer. Its own record lists doubts.", "r²SCAN+rVV10": 1.55, "PBEsol": 1.41, "rev-vdW-DF2": 1.19}]}, {"quantity": "binding per atom, against lone adatoms, in eV", "methods_and_checks": ["Slab DFT in our DFT code, on the lowest flat and heaped clusters that a search with learned potentials and DFT found. Each semilocal method relaxed those, and any hybrid's or VASP's values are single points. A positive binding is a gain. One that breaks or much stretches a bond of the slab counts as reacted, and is used only where no other was found, or where most clusters react. A cluster is heaped if an atom sits on top of others, or stands over 1.2 Å above one and clearly further from the slab, so an upright one counts. Any other is called flat, and can be tilted, puckered or even three-dimensional. Either may be a saddle. This method missed our own marks against measurements. In r²SCAN+rVV10, dimers' binding on metals had a median error of 47% (0.09 eV; always guessing the measured median gives 34%), too strong in 6 of 14, with the right sign in 10 of 11 changes over 0.1 eV. Lone atoms' binding, nearly all on metals, had a median error of 26% (0.53 eV; always guessing the measured median gives 15%), too strong in 21 of 26, with the right sign in 48 of 62 changes over 0.1 eV. Whether the flat cluster of six is the lower gave the observed wetting in 50 of 59 pairs, and wrongly said 'wets' in 9 and 'does not wet' in 0, while guessing that metals alone are wetted gets 50. No nitride, silica or passivated face was among these. The search can miss a form's lowest cluster, and the slab, its mesh or a sheet's cell can be too small. A search of twice the effort from another seed, on 25 random pairs whose surface mostly stays intact, ended over 0.1 eV lower for 8 of 129 structures and as much higher for 1 (by at most 1.2 eV, or 11% of that one's binding against free atoms). It found 6 forms that the first hadn't, and missed 3. With a denser mesh (and a metal one layer thicker) or a wider sheet, the binding per atom of 12 clusters of four against free atoms moved by at most 0.09 eV (2%). Heaped less flat moved by at most 0.11 eV (10% of its mean size), but for one case whose new search missed the lowest heap, by 2.0 eV."], "members": [{"member": "Ag", "note": "Its own record lists doubts.", "r²SCAN+rVV10": 0.9, "PBEsol": 0.95, "rev-vdW-DF2": 0.91}, {"member": "Al", "note": "The cluster that the energies use lies wholly beneath the slab's top layer, so they say nothing of how the metal binds to this surface or wets it. Its own record lists doubts.", "r²SCAN+rVV10": -0.27, "PBEsol": -0.44, "rev-vdW-DF2": -0.37}, {"member": "Au", "r²SCAN+rVV10": 1.26, "PBEsol": 1.43}, {"member": "Bi", "r²SCAN+rVV10": 1.16, "PBEsol": 1.36, "rev-vdW-DF2": 1.26}, {"member": "Co", "note": "The cluster that the energies use lies wholly beneath the slab's top layer, so they say nothing of how the metal binds to this surface or wets it. Its own record lists doubts.", "r²SCAN+rVV10": -0.13, "PBEsol": -0.19}, {"member": "Cu", "note": "Its own record lists doubts.", "r²SCAN+rVV10": 0.53, "PBEsol": 0.43, "rev-vdW-DF2": 0.47}, {"member": "Fe", "note": "Its own record lists doubts.", "r²SCAN+rVV10": 0.39, "PBEsol": 0.33, "rev-vdW-DF2": 0.33}, {"member": "In", "note": "Its own record lists doubts.", "r²SCAN+rVV10": -0.25, "PBEsol": -0.28}, {"member": "Ir", "r²SCAN+rVV10": 1.78}, {"member": "Mg", "note": "Its own record lists doubts.", "r²SCAN+rVV10": -0.03, "PBEsol": -0.13, "rev-vdW-DF2": -0.12}, {"member": "Mo", "note": "Its own record lists doubts.", "r²SCAN+rVV10": 0.99, "PBEsol": 1.37}, {"member": "Nb", "note": "A reacted structure lies 1.1 eV lower in r²SCAN+rVV10. Its own record lists doubts.", "r²SCAN+rVV10": 0.4}, {"member": "Ni", "note": "Its own record lists doubts.", "r²SCAN+rVV10": 0.48, "rev-vdW-DF2": 0.36}, {"member": "Pd", "note": "Its own record lists doubts.", "r²SCAN+rVV10": 0.67, "PBEsol": 0.69, "rev-vdW-DF2": 0.6}, {"member": "Pt", "note": "Its own record lists doubts.", "r²SCAN+rVV10": 1.33, "PBEsol": 1.45}, {"member": "Re", "note": "Its flat form's atoms differ in height by 1.1 Å, so that form isn't a level layer. Its own record lists doubts.", "r²SCAN+rVV10": 1.96, "PBEsol": 1.92, "rev-vdW-DF2": 1.77}, {"member": "Rh", "r²SCAN+rVV10": 0.82, "PBEsol": 0.88, "rev-vdW-DF2": 0.84}, {"member": "Ru", "note": "Its own record lists doubts.", "r²SCAN+rVV10": 1.27, "PBEsol": 1.11, "rev-vdW-DF2": 1.12}, {"member": "Sb", "note": "Its own record lists doubts.", "r²SCAN+rVV10": 1.09, "PBEsol": 1.02, "rev-vdW-DF2": 0.96}, {"member": "Ta", "note": "A reacted structure lies 1.7 eV lower in r²SCAN+rVV10. Its own record lists doubts.", "r²SCAN+rVV10": 0.74}, {"member": "Ti", "note": "A reacted structure lies 1.5 eV lower in r²SCAN+rVV10. Its own record lists doubts.", "r²SCAN+rVV10": -0.36}, {"member": "W", "note": "A reacted structure lies 0.6 eV lower in r²SCAN+rVV10. Its own record lists doubts.", "r²SCAN+rVV10": 1.16, "PBEsol": 1.34, "rev-vdW-DF2": 1.24}, {"member": "Zn", "note": "Its flat form's atoms differ in height by 0.8 Å, so that form isn't a level layer. Its own record lists doubts.", "r²SCAN+rVV10": 0.72, "PBEsol": 0.71, "rev-vdW-DF2": 0.41}]}, {"quantity": "energy per atom over the bulk metal, in eV", "methods_and_checks": ["Slab DFT in our DFT code, on the lowest flat and heaped clusters that a search with learned potentials and DFT found. Each semilocal method relaxed those, and any hybrid's or VASP's values are single points. A positive binding is a gain. One that breaks or much stretches a bond of the slab counts as reacted, and is used only where no other was found, or where most clusters react. A cluster is heaped if an atom sits on top of others, or stands over 1.2 Å above one and clearly further from the slab, so an upright one counts. Any other is called flat, and can be tilted, puckered or even three-dimensional. Either may be a saddle. This method missed our own marks against measurements. In r²SCAN+rVV10, dimers' binding on metals had a median error of 47% (0.09 eV; always guessing the measured median gives 34%), too strong in 6 of 14, with the right sign in 10 of 11 changes over 0.1 eV. Lone atoms' binding, nearly all on metals, had a median error of 26% (0.53 eV; always guessing the measured median gives 15%), too strong in 21 of 26, with the right sign in 48 of 62 changes over 0.1 eV. Whether the flat cluster of six is the lower gave the observed wetting in 50 of 59 pairs, and wrongly said 'wets' in 9 and 'does not wet' in 0, while guessing that metals alone are wetted gets 50. No nitride, silica or passivated face was among these. The search can miss a form's lowest cluster, and the slab, its mesh or a sheet's cell can be too small. A search of twice the effort from another seed, on 25 random pairs whose surface mostly stays intact, ended over 0.1 eV lower for 8 of 129 structures and as much higher for 1 (by at most 1.2 eV, or 11% of that one's binding against free atoms). It found 6 forms that the first hadn't, and missed 3. With a denser mesh (and a metal one layer thicker) or a wider sheet, the binding per atom of 12 clusters of four against free atoms moved by at most 0.09 eV (2%). Heaped less flat moved by at most 0.11 eV (10% of its mean size), but for one case whose new search missed the lowest heap, by 2.0 eV."], "members": [{"member": "Ag", "note": "Its own record lists doubts.", "r²SCAN+rVV10": 1.19, "PBEsol": 1.2, "rev-vdW-DF2": 1.04}, {"member": "Al", "note": "The cluster that the energies use lies wholly beneath the slab's top layer, so they say nothing of how the metal binds to this surface or wets it. Its own record lists doubts.", "r²SCAN+rVV10": -1.03, "PBEsol": -0.95, "rev-vdW-DF2": -0.94}, {"member": "Au", "r²SCAN+rVV10": 1.51, "PBEsol": 1.48, "rev-vdW-DF2": 1.33}, {"member": "Co", "note": "The cluster that the energies use lies wholly beneath the slab's top layer, so they say nothing of how the metal binds to this surface or wets it. Its own record lists doubts.", "r²SCAN+rVV10": 1.65, "PBEsol": 1.94}, {"member": "Cu", "note": "Its own record lists doubts.", "r²SCAN+rVV10": 1.51, "PBEsol": 1.5, "rev-vdW-DF2": 1.3}, {"member": "Fe", "note": "Its own record lists doubts.", "r²SCAN+rVV10": 1.67, "PBEsol": 1.97, "rev-vdW-DF2": 1.82}, {"member": "Ir", "r²SCAN+rVV10": 3.13, "PBEsol": 3.19, "rev-vdW-DF2": 3.1}, {"member": "Mg", "note": "Its own record lists doubts.", "r²SCAN+rVV10": -0.63, "PBEsol": -0.49, "rev-vdW-DF2": -0.68}, {"member": "Mo", "note": "Its own record lists doubts.", "r²SCAN+rVV10": 2.57, "PBEsol": 2.58, "rev-vdW-DF2": 2.44}, {"member": "Nb", "note": "A reacted structure lies 1.1 eV lower in r²SCAN+rVV10. Its own record lists doubts.", "r²SCAN+rVV10": 1.63, "PBEsol": 1.72, "rev-vdW-DF2": 1.68}, {"member": "Ni", "note": "Its own record lists doubts.", "r²SCAN+rVV10": 1.73, "PBEsol": 1.94, "rev-vdW-DF2": 1.76}, {"member": "Pd", "note": "Its own record lists doubts.", "r²SCAN+rVV10": 1.77, "PBEsol": 1.9, "rev-vdW-DF2": 1.75}, {"member": "Pt", "note": "Its own record lists doubts.", "r²SCAN+rVV10": 2.21, "PBEsol": 2.26, "rev-vdW-DF2": 2.09}, {"member": "Re", "note": "Its flat form's atoms differ in height by 1.1 Å, so that form isn't a level layer. Its own record lists doubts.", "r²SCAN+rVV10": 3.26, "PBEsol": 3.26, "rev-vdW-DF2": 3.1}, {"member": "Rh", "r²SCAN+rVV10": 2.32, "PBEsol": 2.6, "rev-vdW-DF2": 2.43}, {"member": "Ru", "note": "Its own record lists doubts.", "r²SCAN+rVV10": 2.83, "PBEsol": 3.13, "rev-vdW-DF2": 2.95}, {"member": "Ta", "note": "A reacted structure lies 1.7 eV lower in r²SCAN+rVV10. Its own record lists doubts.", "r²SCAN+rVV10": 2.06, "PBEsol": 2.0, "rev-vdW-DF2": 1.94}, {"member": "Ti", "note": "A reacted structure lies 1.5 eV lower in r²SCAN+rVV10. Its own record lists doubts.", "r²SCAN+rVV10": 0.0}, {"member": "W", "note": "A reacted structure lies 0.6 eV lower in r²SCAN+rVV10. Its own record lists doubts.", "r²SCAN+rVV10": 3.27, "PBEsol": 3.17, "rev-vdW-DF2": 2.99}, {"member": "Zn", "note": "Its flat form's atoms differ in height by 0.8 Å, so that form isn't a level layer. Its own record lists doubts.", "r²SCAN+rVV10": 0.58, "PBEsol": 0.62, "rev-vdW-DF2": 0.4}], "agreement": {"margin": 0.04, "all methods": {"on_each_member's_sign": {"agree": 19, "disagree": 0}, "on_each_pair's_order": {"agree": 156, "disagree": 3, "too_close_to_tell": 12}}, "PBEsol against r²SCAN+rVV10": {"on_each_member's_sign": {"agree": 19, "disagree": 0}, "on_each_pair's_order": {"agree": 157, "disagree": 1, "too_close_to_tell": 13}, "mean_difference": 0.0942, "mean_absolute_difference_as_percent_of_the_mean_size": 6.0, "mean_absolute_difference_in_changes_between_members_as_percent_of_their_mean_size": 11.5}, "rev-vdW-DF2 against r²SCAN+rVV10": {"on_each_member's_sign": {"agree": 18, "disagree": 0}, "on_each_pair's_order": {"agree": 143, "disagree": 3, "too_close_to_tell": 7}, "mean_difference": -0.06, "mean_absolute_difference_as_percent_of_the_mean_size": 6.2, "mean_absolute_difference_in_changes_between_members_as_percent_of_their_mean_size": 11.4}}}]}